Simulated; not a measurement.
{"series": "Single impacts of Ar at 25 eV on bare monoclinic HfO₂(-111), after adding 10.7 HF per nm², along the normal", "what_changes": "the aim", "about": "These values are gathered from the members' own records, and the series may have further members that aren't given here. A pair of members is compared in the methods that have both. The methods disagree on it if two put it in opposite orders, each by more than any stated margin, and it's otherwise too close to tell if one is within that margin. Signs are counted likewise. A percentage is null where the mean size is within the margin. Agreement between methods doesn't show that they're right.", "quantities": [{"quantity": "the share of its energy that the projectile takes away, in %", "methods_and_checks": ["Each value is from one trajectory of a neutral atom into a slab at rest, by Born–Oppenheimer dynamics in VASP in the functional that is named. It hasn't been checked against measurements. The periodic cells are small, which can change what leaves and the damage. Such cells were tested against much larger ones with Ar, on a learned potential. Where either cell lost an atom off its top, both lost as many in about 70%. The counts of broken bonds differed by 28% of their mean. Bonds are judged by distance."], "members": [{"member": "a point 0.1 Å from the highest Hf atom", "note": "In r²SCAN: The Ar is reflected, and keeps 4.71 eV (18.9% of its energy). Knocked off the top: HF. Once relaxed, atoms of the slab that have moved by over 1 Å: 1 Hf, 1 O, 4 F and 5 H (the deepest began 3.9 Å beneath the host's top), of which 2 took a like atom's place (2 with no change of bonds, as when a group turns). The furthest move is 3.72 Å. Bonds between its remaining atoms that are broken: 2 Hf–F. New ones: 3 Hf–F (1.98 to 2.35 Å). Its own record lists a doubt.", "r²SCAN": 18.9}, {"member": "point 1 of an evenly scattered sequence", "note": "In r²SCAN: The Ar is reflected, and keeps 3.08 eV (12.3% of its energy). Knocked off the top: H₂O and HF. Once relaxed, the slab's remaining atoms are within 0.5 Å of their places, and no bond between them is broken or new. Its own record lists a doubt.", "r²SCAN": 12.3}]}, {"quantity": "the projectile's greatest depth beneath the host's highest atom, in Å", "methods_and_checks": ["Each value is from one trajectory of a neutral atom into a slab at rest, by Born–Oppenheimer dynamics in VASP in the functional that is named. It hasn't been checked against measurements."], "members": [{"member": "a point 0.1 Å from the highest Hf atom", "note": "Its own record lists a doubt.", "r²SCAN": -1.68}, {"member": "point 1 of an evenly scattered sequence", "note": "Its own record lists a doubt.", "r²SCAN": 1.52}]}, {"quantity": "the greatest kinetic energy of any of the slab's atoms, in eV", "methods_and_checks": ["Each value is from one trajectory of a neutral atom into a slab at rest, by Born–Oppenheimer dynamics in VASP in the functional that is named. It hasn't been checked against measurements."], "members": [{"member": "a point 0.1 Å from the highest Hf atom", "note": "Its own record lists a doubt.", "r²SCAN": 9.08}, {"member": "point 1 of an evenly scattered sequence", "note": "Its own record lists a doubt.", "r²SCAN": 5.28}]}, {"quantity": "the potential energy at the step with the greatest force on the projectile, in eV", "methods_and_checks": ["Single points in VASP on structures from one r²SCAN trajectory for each member, counted from the slab at rest and the projectile far away. All the methods share those structures, and what an impact leaves is partly chance, so their agreement doesn't make a jump between members a trend. No such energy has been checked against a measurement."], "members": [{"member": "a point 0.1 Å from the highest Hf atom", "note": "Its own record lists a doubt.", "r²SCAN": 11.59, "r²SCAN+rVV10": 11.45, "PBEsol": 11.03, "RPBE": 12.15, "HSE06": 11.65}, {"member": "point 1 of an evenly scattered sequence", "note": "Its own record lists a doubt.", "r²SCAN": 9.59, "r²SCAN+rVV10": 9.37, "PBEsol": 8.95, "RPBE": 10.66}], "agreement": {"margin": 0.2, "all methods": {"on_each_member's_sign": {"agree": 2, "disagree": 0}, "on_each_pair's_order": {"agree": 1, "disagree": 0}}, "r²SCAN+rVV10 against r²SCAN": {"on_each_member's_sign": {"agree": 2, "disagree": 0}, "on_each_pair's_order": {"agree": 1, "disagree": 0}, "mean_difference": -0.18, "mean_absolute_difference_as_percent_of_the_mean_size": 1.7, "mean_absolute_difference_in_changes_between_members_as_percent_of_their_mean_size": 4.0}, "PBEsol against r²SCAN": {"on_each_member's_sign": {"agree": 2, "disagree": 0}, "on_each_pair's_order": {"agree": 1, "disagree": 0}, "mean_difference": -0.6, "mean_absolute_difference_as_percent_of_the_mean_size": 5.7, "mean_absolute_difference_in_changes_between_members_as_percent_of_their_mean_size": 4.0}, "RPBE against r²SCAN": {"on_each_member's_sign": {"agree": 2, "disagree": 0}, "on_each_pair's_order": {"agree": 1, "disagree": 0}, "mean_difference": 0.815, "mean_absolute_difference_as_percent_of_the_mean_size": 7.7, "mean_absolute_difference_in_changes_between_members_as_percent_of_their_mean_size": 25.5}}}, {"quantity": "the lasting energy of the relaxed slab and of all that left it, in eV", "methods_and_checks": ["Single points in VASP on structures from one r²SCAN trajectory for each member, counted from the slab at rest and the projectile far away. All the methods share those structures, and what an impact leaves is partly chance, so their agreement doesn't make a jump between members a trend. No such energy has been checked against a measurement. The periodic cells are small, which can change what leaves and the damage. Such cells were tested against much larger ones with Ar, on a learned potential. Where either cell lost an atom off its top, both lost as many in about 70%. The counts of broken bonds differed by 28% of their mean. Bonds are judged by distance."], "members": [{"member": "a point 0.1 Å from the highest Hf atom", "note": "Its own record lists a doubt.", "r²SCAN": 2.67, "r²SCAN+rVV10": 2.74, "PBEsol": 2.62, "RPBE": 2.5}, {"member": "point 1 of an evenly scattered sequence", "note": "Its own record lists a doubt.", "r²SCAN": 3.51, "r²SCAN+rVV10": 3.83, "PBEsol": 3.3, "RPBE": 2.1}], "agreement": {"margin": 0.3, "all methods": {"on_each_member's_sign": {"agree": 2, "disagree": 0}, "on_each_pair's_order": {"agree": 0, "disagree": 1}}, "r²SCAN+rVV10 against r²SCAN": {"on_each_member's_sign": {"agree": 2, "disagree": 0}, "on_each_pair's_order": {"agree": 1, "disagree": 0}, "mean_difference": 0.195, "mean_absolute_difference_as_percent_of_the_mean_size": 6.3, "mean_absolute_difference_in_changes_between_members_as_percent_of_their_mean_size": 29.8}, "PBEsol against r²SCAN": {"on_each_member's_sign": {"agree": 2, "disagree": 0}, "on_each_pair's_order": {"agree": 1, "disagree": 0}, "mean_difference": -0.13, "mean_absolute_difference_as_percent_of_the_mean_size": 4.2, "mean_absolute_difference_in_changes_between_members_as_percent_of_their_mean_size": 19.0}, "RPBE against r²SCAN": {"on_each_member's_sign": {"agree": 2, "disagree": 0}, "on_each_pair's_order": {"agree": 0, "disagree": 1}, "mean_difference": -0.79, "mean_absolute_difference_as_percent_of_the_mean_size": 25.6, "mean_absolute_difference_in_changes_between_members_as_percent_of_their_mean_size": 147.6}}}]}